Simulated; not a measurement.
{"title": "Diffusion of Br through W, as an interstitial", "method": "Plane-wave PAW DFT in VASP 6.6.1, in a neutral periodic cell of the ideal crystal, of fixed size, with no spin–orbit coupling. The supercells have no spin, though PBEsol tested the guest's main structures for a moment. The learned potentials PET-OMat-S 1.0 and PET-MAD-S 1.6 proposed structures and shaped the optimiser's steps, and give none of the values. r²SCAN relaxed them with quicker settings: a coarse 2×2×2 k-mesh, a smearing of 0.2 eV, a cutoff of 400 eV, and softer PAW datasets, some with fewer semicore shells. Those also gave the guest's force constants, by central differences with the host held still. Its final energies are single points at 500 eV, with the recommended or harder datasets, on a 5×5×5 mesh in the coarse mesh's density (Harris's energy), extrapolated from a smearing of 0.1 eV to none. For those each structure was given any symmetry that it had within 0.1 Å, and stretched to those datasets' lattice, which was relaxed at 800 eV. r²SCAN+rVV10, PBEsol and RPBE gave single points at those structures on the coarse mesh, stretched to each one's own lattice (for r²SCAN+rVV10 only to first order, by the pressure), and take r²SCAN's correction for the mesh and its force constants. Each relaxed its own gases and elements.", "search": "Between them the potentials found 3 forms and tried 45 paths. r²SCAN's runs on those that could matter numbered 4 for single points, 2 for relaxations and 2 for searches for saddles. Each new saddle that converged was followed down to its ends. Twenty random cases were searched again, harder and from another seed but with the same potentials. They gave no path that was over 0.02 eV (1%) lower. The guest may push out a host atom that stays near, but the crystal has no other defect. In a real film, grain boundaries are often much faster than the lattice.", "definitions": "A migration barrier is the highest saddle of the lowest path found on which the guest can travel without end in those directions, over its lowest form. Directions are on the conventional cell's three axes. The diffusivity is a lone interstitial's, from harmonic transition-state theory for each hop found, summed over the crystal's network of them. It counts only the guest's own vibrations, and leaves out the host's, tunnelling, recrossing, expansion, melting and changes of phase. The theory fails where a barrier is under a few kT, and an error of 0.1 eV is 0.75 decades at 400 °C. The activation energy and D₀ are those of the tangent to ln D against 1/kT. The permeability is the interstitials' steady flux times a film's thickness, with 1 bar of each named gas on one side and no guest on the other. It assumes a dilute solution, surfaces in equilibrium with the gases, and that no compound of the guest forms, so under a reactive gas it's only a coefficient, to be scaled down to the guest's real activity. A relaxation volume is the defect's swelling of the crystal at a fixed shape: the rise in the cell's pressure times its volume, over the bulk modulus for an even scaling of the perfect crystal. A free crystal's can differ much where the crystal is anisotropic or its atoms shift under pressure, and a small one even in sign. The strain energy is roughly what the even swelling would release, and hasn't been taken off.", "known_errors": "We found no sound measurement for this sort of guest and host, so these values are unchecked. In tests, a still finer mesh moved barriers by up to 0.04 eV (3%) in eight cases, harder datasets at 600 eV by up to 0.01 eV (1%) in six, and a self-consistent density by as much in five. The fine mesh's own correction can be 0.2 eV (about 10%), so the path that the coarse one chose may not be quite the lowest. The cell's size wasn't tested. Relaxation volumes come from the coarse mesh, and were up to 12% off for five interstitials, and probably about 20% for copper's vacancy, though one doubtful test gave 50%. A hop that seemed to lie well under the highest had only one single point, which can miss its top.", "doubts": ["Some of these results are doubtful; see the notes after them."], "host": {"name": "W", "structure": "body-centred cubic", "space_group": "Im-3m (229)", "r²SCAN lattice constants, Å": [3.173, 3.173, 3.173], "r²SCAN bulk modulus, under a uniform stretch with no relaxation, GPa": 321, "supercell": "108 sites, about 13 Å or more from their images"}, "no_result": "The search converged no path in r²SCAN on which the guest travels without end. That is the search's failure, and doesn't mean that the guest can't move.", "the lowest form, in r²SCAN": {"form": "The guest lies 1.48 Å from the nearest site, which is one of W. Site with no atom of its own within 0.7 Å: W (1.5 Å from the guest). An atom of W (2.2 Å from the guest) lies off the sites, or shares one.", "guest's nearest atoms' distances, Å": {"W": [2.23, 2.24, 2.24, 2.5, 2.5]}, "guest's Bader charge, e": -0.82, "guest's Bader volume, Å³": 14.4, "quanta of the guest's vibrations, meV": [20, 46, 46], "relaxation volume, Å³": 25.0, "strain energy of the fixed cell, eV": 0.36, "atoms around the guest (x y z from it, Å)": "W 0.00 1.57 -1.57; W -2.02 -0.68 0.68; W 2.02 -0.68 0.68; W 0.00 -2.27 -1.05; W 0.00 1.05 2.27; W 0.00 -2.16 2.16; W 1.60 -0.53 -2.64; W 1.60 2.64 0.53; W -1.60 2.64 0.53; W -1.60 -0.53 -2.64"}, "notes_on_the_results": {"doubts": ["The fixed cell holds 0.36 eV of strain with the lowest interstitial, and in a larger one its energy would probably be lower by half of that or more."]}, "run_times": ["a perfect crystal, relaxed in r²SCAN in VASP, 3 runs (1 atoms): 56 to 120 s each on 32 vCPUs (AMD EPYC).", "a perfect crystal, relaxed in PBEsol in VASP, 2 runs (1 atoms): 42 to 55 s each on 32 vCPUs (AMD EPYC).", "a perfect crystal, relaxed in RPBE in VASP, 2 runs (1 atoms): 82 to 168 s each on 32 vCPUs (AMD EPYC, Intel Xeon).", "a perfect crystal, relaxed in r²SCAN+rVV10 in VASP, 2 runs (1 atoms): 68 to 73 s each on 32 vCPUs (AMD EPYC).", "a reference gas, relaxed in r²SCAN in VASP, with its vibrations, 3 runs (2 atoms): 171 to 225 s each on 16 vCPUs (AMD EPYC).", "a reference gas, relaxed in PBEsol in VASP, with its vibrations, 3 runs (2 atoms): 78 to 195 s each on 16 vCPUs (AMD EPYC).", "a reference gas, relaxed in RPBE in VASP, with its vibrations, 3 runs (2 atoms): 80 to 177 s each on 16 vCPUs (AMD EPYC).", "a reference gas, relaxed in r²SCAN+rVV10 in VASP, with its vibrations, 3 runs (2 atoms): 389 to 766 s each on 16 vCPUs (AMD EPYC).", "single points in r²SCAN and r²SCAN+rVV10 in VASP, with Bader charges by critic2, and r²SCAN's levels on the fine mesh, 2 runs (108 to 109 atoms): 3,841 to 7,065 s each on 32 vCPUs (AMD EPYC).", "a PBEsol single point in VASP, on the coarse mesh, 2 runs (108 to 109 atoms): 973 to 1,577 s each on 16 vCPUs (AMD EPYC, Intel Xeon).", "a RPBE single point in VASP, on the coarse mesh, 2 runs (108 to 109 atoms): 1,364 to 1,847 s each on 16 vCPUs (AMD EPYC).", "a search for forms and paths with the learned potential PET-OMat-S 1.0, which only proposes structures (109 atoms): 316 s on 8 vCPUs (AMD EPYC).", "a search for forms and paths with the learned potential PET-MAD-S 1.6, which only proposes structures (109 atoms): 1,109 s on 8 vCPUs (AMD EPYC).", "the choice of the next runs, with any further paths from the learned potential PET-OMat-S 1.0, 7 runs: 2 to 3 s each on 4 vCPUs (AMD EPYC, Intel Xeon).", "a r²SCAN single point in VASP, to screen a proposed structure, 4 runs (109 atoms): 1,014 to 2,314 s each on 16 vCPUs (AMD EPYC, Intel Xeon).", "a r²SCAN relaxation in VASP, with the guest's force constants, 2 runs (109 atoms): 9,028 to 12,127 s each on 32 vCPUs (AMD EPYC, Intel Xeon).", "a r²SCAN search for a saddle in VASP, with the guest's force constants and a descent to its ends, 2 runs (109 atoms): 7,918 to 22,257 s each on 32 vCPUs (AMD EPYC).", "PBEsol single points in VASP, with and without spin (109 atoms): 2,581 s on 16 vCPUs (AMD EPYC)."]}